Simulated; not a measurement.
{"material": "Fd-3m MgSc₂S₄(110) on F-43m CuCl(110)", "family": "junctions of semiconductors and insulators", "design": {"substrate": "CuCl", "film": "MgSc2S4", "fit": 1}, "method": "One abrupt interface between two stoichiometric slabs in vacuum, at 0 K, with the film strained to the substrate. Indices are on the axes of each space group's standard setting. Each crystal was relaxed beforehand in r²SCAN+rVV10 in VASP. The learned potential PET-MAD ranked its faces and endings, and with D3 chose the arrangement, and but for magnetic metals and some other magnets set the film's thinning and inner displacements and each slab's far face, which DFT holds as they are. r²SCAN+rVV10 in our DFT code (PAW, 480 eV, dipole correction) relaxed up to 6 Å on each side of the interface, and the same atoms of each slab alone, for up to three pairs of endings. The values are those of the pair with the highest work of separation less the cost of its two cuts, which is the potential's less what the bare slabs gain in DFT. Band edges are those of the unstrained bulk crystals in HSE06, plus any spin–orbit shift from r²SCAN in VASP, lined up by the atoms' potentials in each slab's middle, and followed to the interface along any field there.", "check_against_measurements": {"summary": "The valence offsets were compared with published measurements on 103 pairs, whatever face was measured, and the conduction offsets on 40, many of them derived from measured gaps. They were 0.91 and 0.93 eV off (root mean square). Half of the valence offsets were within 0.38 eV, but 19 missed by over 1 eV, and the worst by 3.9 eV. Sorted afterwards, those with a face that is said to be made neutral by a partly filled plane, or with a warning of a field, did no better than predicting no change, and those with a gap of over 6 eV were about 1.2 eV off. The work and the dipole are unchecked. About a fifth of the library was added after this comparison: most of its magnets, ordered alloys and semimetals, every crystal of over 24 atoms, and those with Pr, Nd or a noble gas.", "properties": {"valence offset": {"bar": "missed, with a mean error in a change of 0.92 eV, against a bar of 0.35 and 1.76 for predicting no change", "least_change_taken_as_resolved": "0.95 eV"}, "conduction offset": {"bar": "missed, with a mean error in a change of 0.70 eV, against a bar of 0.35 and 1.42 for predicting no change", "least_change_taken_as_resolved": "0.95 eV"}}}, "known_limit": "Our DFT code often warns that a k-mesh, which is shifted off Γ, lacks the crystal's symmetry. For 107 bulk crystals with that warning, the HSE06 gaps were within 0.1 eV of VASP's. Its effect on the slabs is untested.", "warnings": ["Nothing tests how far the two crystals would react in time, or whether this interface could be grown. Other faces, endings or oxygen contents can give very different values."], "caution": "Some of these results are doubtful; see the notes after them.", "substrate": {"formula": "CuCl", "space_group": "F-43m", "lattice_lengths_A": [5.329, 5.329, 5.329], "face": "(110)", "cells_in_the_ending": 1, "outer_planes_before_relaxing": "CuCl, CuCl at 1.9 Å", "on_the_relaxed_bare_face": "each element's outermost atom lies at a depth of 0.0 Å for Cl and 1.1 Å for Cu", "hse06_gap_eV": 2.36, "r2scan_rvv10_gap_without_spin_orbit_coupling_eV": 0.94, "spin_orbit_coupling_included": true, "bare_ionisation_energy_eV": 5.9, "bare_electron_affinity_eV": 3.54}, "film": {"formula": "MgSc2S4", "space_group": "Fd-3m", "lattice_lengths_A": [10.634, 10.634, 10.634], "face": "(110)", "cells_in_the_ending": 1, "outer_planes_before_relaxing": "ScS₂, Mg₂Sc₂S₄ at 2.0 Å (the cut goes through a plane of Sc₂S₄, and leaves it partly filled, with ScS₂)", "on_the_relaxed_bare_face": "each element's outermost atom lies at a depth of 0.0 Å for S, 0.5 Å for Sc and 1.8 Å for Mg", "note": "The lattice lengths are the unstrained crystal's, and the bare levels the strained film's.", "hse06_gap_eV": 2.61, "r2scan_rvv10_gap_without_spin_orbit_coupling_eV": 1.96, "spin_orbit_coupling_included": false, "bare_ionisation_energy_eV": 6.82, "bare_electron_affinity_eV": 4.21}, "fit": "1 cell of MgSc₂S₄(110) on 4 of CuCl(110), with [1-10] along [1-10], in 80.3 Å² and 166 atoms; the film is strained by +0.2% and +0.2% in the plane and −0.2% along its normal", "values": {"valence_offset_eV": -1.37, "conduction_offset_eV": -1.13, "work_of_separation_J_per_m2": 0.7, "shortest_distance_across_A": 2.16, "interface_dipole_eV": -0.46, "alignment": "staggered (type II), with the lower conduction edge in MgSc₂S₄ and the higher valence edge in CuCl"}, "standard_errors": {"valence_offset_eV": 0.2, "conduction_offset_eV": 0.2, "interface_dipole_eV": 0.2}, "definitions": {"valence_offset_eV": "The film's valence edge less the substrate's.", "conduction_offset_eV": "The film's conduction edge less the substrate's.", "work_of_separation_J_per_m2": "The energy to part the interface into two relaxed slabs, with the film still strained.", "shortest_distance_across_A": "The shortest distance between an atom of the substrate and one of the film.", "interface_dipole_eV": "How far joining raises the film's levels against the substrate's, from where a common vacuum level puts them.", "standard_errors": "Rough allowances for tied endings, a field in a slab, charge in r²SCAN's bands or a semimetal's gap on the k-mesh. They aren't statistical, and leave out the method's own error."}, "search": ["the learned potential PET-MAD, with D3's dispersion, relaxed 32 placings, and has a work of separation of 0.70 J/m² for this one", "CuCl ends, before relaxing and in one cell of its face, in CuCl, CuCl at 1.9 Å", "MgSc₂S₄ ends, before relaxing and in one cell of its face, in ScS₂, Mg₂Sc₂S₄ at 2.0 Å (the cut goes through a plane of Sc₂S₄, and leaves it partly filled, with ScS₂)"], "other_endings": [], "bonding": "shortest distance across 2.16 Å (S–Cu, the film's atom first); contacts within 1.17 times their covalent radii and 0.7 Å of both atoms' shortest: S–Cu 5.0 per nm² at 2.16–2.31 Å, Mg–Cl 1.2 per nm² at 2.35 Å, Sc–Cl 1.2 per nm² at 2.42 Å, Sc–Cu 1.2 per nm² at 2.89 Å", "structure": {"cell_A": [[7.537, 0.0, 0.0], [0.0, 10.658, 0.0], [0.0, 0.0, 56.0]], "symbols": "Cu Cl Cu Cl Cu Cl Cu Cl Cu Cl Cu Cl Cu Cl Cu Cl Cu Cl Cu Cl Cu Cl Cu Cl Cu Cl Cu Cl Cu Cl Cu Cl Cu Cl Cu Cl Cu Cl Cu Cl Cu Cl Cu Cl Cu Cl Cu Cl Cu Cl Cu Cl Cu Cl Cu Cl Cu Cl Cu Cl Cu Cl Cu Cl Cu Cl Cu Cl Cu Cl Cu Cl Cu Cl Cu Cl Cu Cl Cu Cl Cu Cl Cu Cl Cu Cl Cu Cl Cu Cl Cu Cl Cu Cl Cu Cl S Sc S Mg Mg Sc Sc S S S S S S Sc Sc S S Mg Mg Sc Sc S S S S S S Sc Sc S S Mg Mg Sc Sc S S S S S S Sc Sc S S Mg Mg Sc Sc S S S S S S Sc Sc S S Mg Mg Sc Sc S S S S S Sc S", "substrate_atoms": 96, "positions_from_the_learned_potential_A": [[1.9, 2.87, 8.49], [0.01, 3.62, 7.43], [0.02, 9.81, 9.46], [1.89, 0.84, 9.57], [1.88, 2.54, 11.03], [7.54, 3.78, 11.6], [0.0, 0.0, 13.29], [1.88, 1.33, 13.29], [1.88, 2.66, 15.17], [0.0, 4.0, 15.17], [0.0, 0.0, 17.05], [1.88, 1.33, 17.05], [1.88, 2.66, 18.94], [0.0, 4.0, 18.94], [0.0, 0.0, 20.82], [1.88, 1.33, 20.82], [1.88, 2.66, 22.71], [0.0, 4.0, 22.71], [0.31, 10.36, 24.75], [1.83, 1.35, 24.53], [1.68, 3.24, 26.22], [7.03, 3.65, 26.33], [0.18, 0.7, 29.45], [1.75, 1.55, 27.97], [1.9, 8.2, 8.49], [0.01, 8.95, 7.43], [0.02, 4.48, 9.46], [1.89, 6.17, 9.57], [1.88, 7.87, 11.03], [7.54, 9.11, 11.6], [0.0, 5.33, 13.29], [1.88, 6.66, 13.29], [1.88, 7.99, 15.17], [0.0, 9.33, 15.17], [0.0, 5.33, 17.05], [1.88, 6.66, 17.05], [1.88, 7.99, 18.94], [0.0, 9.33, 18.94], [0.0, 5.33, 20.82], [1.88, 6.66, 20.82], [1.88, 7.99, 22.71], [0.0, 9.33, 22.71], [0.32, 5.13, 24.85], [1.98, 6.55, 24.43], [1.78, 9.21, 26.55], [7.14, 9.41, 26.61], [0.25, 4.46, 28.29], [1.38, 6.87, 27.52], [5.67, 2.87, 8.49], [3.78, 3.62, 7.43], [3.78, 9.81, 9.46], [5.66, 0.84, 9.57], [5.65, 2.54, 11.03], [3.77, 3.78, 11.6], [3.77, 0.0, 13.29], [5.65, 1.33, 13.29], [5.65, 2.66, 15.17], [3.77, 4.0, 15.17], [3.77, 0.0, 17.05], [5.65, 1.33, 17.05], [5.65, 2.66, 18.94], [3.77, 4.0, 18.94], [3.77, 0.0, 20.82], [5.65, 1.33, 20.82], [5.65, 2.66, 22.71], [3.77, 4.0, 22.71], [3.51, 10.57, 24.99], [5.57, 1.08, 24.37], [5.27, 1.71, 26.44], [3.82, 3.87, 26.22], [3.47, 0.2, 27.61], [5.48, 1.1, 28.52], [5.67, 8.2, 8.49], [3.78, 8.95, 7.43], [3.78, 4.48, 9.46], [5.66, 6.17, 9.57], [5.65, 7.87, 11.03], [3.77, 9.11, 11.6], [3.77, 5.33, 13.29], [5.65, 6.66, 13.29], [5.65, 7.99, 15.17], [3.77, 9.33, 15.17], [3.77, 5.33, 17.05], [5.65, 6.66, 17.05], [5.65, 7.99, 18.94], [3.77, 9.33, 18.94], [3.77, 5.33, 20.82], [5.65, 6.66, 20.82], [5.65, 7.99, 22.71], [3.77, 9.33, 22.71], [3.99, 5.55, 24.44], [5.89, 6.66, 24.72], [6.68, 6.84, 26.91], [3.95, 8.95, 26.5], [3.02, 4.36, 28.2], [5.57, 5.67, 28.85], [1.69, 4.68, 48.57], [1.7, 6.94, 48.07], [1.7, 9.5, 48.25], [1.7, 3.11, 46.76], [5.47, 5.88, 46.19], [0.0, 9.89, 46.41], [3.4, 9.88, 46.41], [3.55, 7.22, 46.46], [3.66, 1.63, 46.52], [7.39, 7.23, 46.46], [7.28, 1.64, 46.52], [1.7, 9.57, 44.64], [5.47, 9.77, 44.86], [5.47, 1.7, 44.76], [1.7, 6.98, 44.57], [1.7, 4.47, 44.55], [5.47, 4.27, 44.51], [5.47, 8.39, 42.76], [1.7, 0.4, 42.76], [3.59, 4.4, 42.76], [7.36, 4.39, 42.76], [7.25, 1.82, 42.76], [7.46, 6.97, 42.76], [3.69, 1.83, 42.76], [3.48, 6.97, 42.76], [5.47, 4.3, 40.99], [1.7, 4.49, 40.99], [1.7, 7.06, 40.88], [5.47, 1.73, 40.89], [5.47, 9.82, 40.78], [1.7, 9.63, 40.78], [1.7, 3.06, 39.01], [5.47, 5.73, 39.01], [7.35, 9.73, 39.01], [3.59, 9.72, 39.01], [3.48, 7.15, 39.01], [3.69, 1.64, 39.01], [7.46, 7.16, 39.01], [7.25, 1.64, 39.01], [1.7, 9.63, 37.24], [5.47, 9.82, 37.24], [5.47, 1.73, 37.13], [1.7, 7.06, 37.14], [1.7, 4.49, 37.03], [5.47, 4.3, 37.03], [5.48, 8.41, 35.27], [1.69, 0.54, 35.41], [3.6, 4.39, 35.28], [7.34, 4.38, 35.27], [7.2, 1.84, 35.21], [7.46, 6.97, 35.28], [3.72, 1.84, 35.24], [3.5, 6.97, 35.28], [5.46, 4.35, 33.4], [1.7, 4.48, 33.54], [1.72, 7.0, 33.5], [5.42, 1.78, 33.27], [5.42, 9.82, 33.24], [1.71, 9.62, 33.51], [1.75, 2.89, 31.66], [5.44, 5.76, 31.36], [7.48, 9.78, 31.82], [3.38, 9.85, 31.72], [3.5, 7.26, 31.55], [3.72, 1.58, 31.46], [7.38, 7.21, 31.66], [7.26, 1.59, 31.49], [1.61, 9.59, 29.88], [1.61, 7.06, 29.96], [1.73, 4.56, 29.9]], "relaxed_positions_A": [[1.9, 2.87, 8.49], [0.01, 3.62, 7.43], [0.02, 9.81, 9.46], [1.89, 0.84, 9.57], [1.88, 2.54, 11.03], [7.54, 3.78, 11.6], [0.0, 0.0, 13.29], [1.88, 1.33, 13.29], [1.88, 2.66, 15.17], [0.0, 4.0, 15.17], [0.0, 0.0, 17.05], [1.88, 1.33, 17.05], [1.88, 2.66, 18.94], [0.0, 4.0, 18.94], [0.0, 0.0, 20.82], [1.88, 1.33, 20.82], [1.88, 2.66, 22.71], [0.0, 4.0, 22.71], [0.32, 10.56, 24.62], [1.94, 1.44, 24.59], [1.68, 3.3, 26.53], [7.05, 3.73, 26.43], [0.18, 0.65, 29.54], [1.82, 1.47, 28.08], [1.9, 8.2, 8.49], [0.01, 8.95, 7.43], [0.02, 4.48, 9.46], [1.89, 6.17, 9.57], [1.88, 7.87, 11.03], [7.54, 9.11, 11.6], [0.0, 5.33, 13.29], [1.88, 6.66, 13.29], [1.88, 7.99, 15.17], [0.0, 9.33, 15.17], [0.0, 5.33, 17.05], [1.88, 6.66, 17.05], [1.88, 7.99, 18.94], [0.0, 9.33, 18.94], [0.0, 5.33, 20.82], [1.88, 6.66, 20.82], [1.88, 7.99, 22.71], [0.0, 9.33, 22.71], [0.44, 5.0, 24.81], [1.98, 6.59, 24.49], [1.85, 9.28, 26.32], [7.24, 9.55, 26.55], [0.17, 4.36, 28.53], [1.12, 6.76, 27.67], [5.67, 2.87, 8.49], [3.78, 3.62, 7.43], [3.78, 9.81, 9.46], [5.66, 0.84, 9.57], [5.65, 2.54, 11.03], [3.77, 3.78, 11.6], [3.77, 0.0, 13.29], [5.65, 1.33, 13.29], [5.65, 2.66, 15.17], [3.77, 4.0, 15.17], [3.77, 0.0, 17.05], [5.65, 1.33, 17.05], [5.65, 2.66, 18.94], [3.77, 4.0, 18.94], [3.77, 0.0, 20.82], [5.65, 1.33, 20.82], [5.65, 2.66, 22.71], [3.77, 4.0, 22.71], [3.6, 10.54, 24.9], [5.63, 1.13, 24.41], [5.33, 1.78, 26.51], [3.84, 3.85, 26.37], [3.54, 0.19, 27.49], [5.5, 1.03, 28.57], [5.67, 8.2, 8.49], [3.78, 8.95, 7.43], [3.78, 4.48, 9.46], [5.66, 6.17, 9.57], [5.65, 7.87, 11.03], [3.77, 9.11, 11.6], [3.77, 5.33, 13.29], [5.65, 6.66, 13.29], [5.65, 7.99, 15.17], [3.77, 9.33, 15.17], [3.77, 5.33, 17.05], [5.65, 6.66, 17.05], [5.65, 7.99, 18.94], [3.77, 9.33, 18.94], [3.77, 5.33, 20.82], [5.65, 6.66, 20.82], [5.65, 7.99, 22.71], [3.77, 9.33, 22.71], [3.89, 5.35, 24.6], [5.8, 6.57, 24.5], [7.31, 7.33, 25.93], [3.98, 8.87, 26.47], [3.2, 4.25, 28.49], [5.46, 4.79, 29.4], [1.66, 4.6, 48.73], [1.67, 6.86, 48.23], [1.67, 9.42, 48.41], [1.67, 3.02, 46.92], [5.44, 5.8, 46.35], [-0.03, 9.8, 46.57], [3.37, 9.8, 46.57], [3.51, 7.14, 46.62], [3.62, 1.55, 46.67], [7.36, 7.15, 46.62], [7.25, 1.55, 46.67], [1.67, 9.49, 44.8], [5.44, 9.69, 45.02], [5.44, 1.62, 44.92], [1.67, 6.9, 44.73], [1.67, 4.39, 44.71], [5.44, 4.19, 44.67], [5.44, 8.31, 42.92], [1.67, 0.32, 42.92], [3.55, 4.32, 42.92], [7.32, 4.31, 42.92], [7.21, 1.74, 42.92], [7.43, 6.89, 42.92], [3.66, 1.75, 42.92], [3.44, 6.89, 42.92], [5.44, 4.22, 41.15], [1.67, 4.41, 41.15], [1.67, 6.98, 41.04], [5.43, 1.65, 41.05], [5.44, 9.74, 40.94], [1.67, 9.55, 40.94], [1.67, 2.98, 39.17], [5.44, 5.65, 39.17], [7.32, 9.65, 39.17], [3.56, 9.64, 39.17], [3.45, 7.07, 39.17], [3.66, 1.56, 39.17], [7.42, 7.07, 39.17], [7.21, 1.56, 39.17], [1.67, 9.55, 37.4], [5.44, 9.74, 37.4], [5.44, 1.65, 37.29], [1.67, 6.98, 37.3], [1.67, 4.41, 37.19], [5.44, 4.22, 37.19], [5.44, 8.33, 35.39], [1.66, 0.45, 35.54], [3.56, 4.3, 35.42], [7.31, 4.3, 35.42], [7.16, 1.74, 35.37], [7.43, 6.89, 35.43], [3.69, 1.75, 35.4], [3.45, 6.89, 35.43], [5.42, 4.26, 33.62], [1.67, 4.39, 33.69], [1.67, 6.91, 33.61], [5.39, 1.68, 33.38], [5.37, 9.73, 33.38], [1.66, 9.54, 33.64], [1.71, 2.82, 31.78], [5.35, 5.63, 31.59], [7.44, 9.71, 31.92], [3.33, 9.76, 31.83], [3.44, 7.18, 31.67], [3.69, 1.5, 31.59], [7.31, 7.12, 31.8], [7.22, 1.52, 31.61], [1.55, 9.52, 30.02], [1.52, 6.96, 30.05], [1.73, 4.49, 30.05]], "largest_force_eV_per_A": 0.029}, "notes_on_the_results": {"warnings": ["MgSc₂S₄'s bare levels, and so the dipole, are those of its partly filled plane, and may be far from a real surface's. So may the line-up, where the crystals hardly bond.", "In r²SCAN's narrower gaps the two crystals' bands overlap, so charge that passes between them may make the offsets too small.", "The joined cell has rearranged, moving an atom of Cl in CuCl by 2.2 Å, and another search could end elsewhere."]}, "run_times": ["structure search with the learned potential PET-MAD and D3 (166 atoms): 308 s on 16 vCPUs (AMD EPYC).", "r²SCAN+rVV10 potentials and edges of a bulk crystal in our DFT code, 2 runs (2 to 14 atoms): 4 to 10 s each on 16 vCPUs (AMD EPYC).", "HSE06 band edges of a bulk crystal in our DFT code, 2 runs (2 to 14 atoms): 5 to 12 s each on 16 vCPUs (AMD EPYC).", "r²SCAN+rVV10 relaxation of a slab in our DFT code, 3 runs (70 to 166 atoms): 83 to 1,061 s each on 16 vCPUs (Intel Xeon).", "r²SCAN+rVV10 single point of a slab in our DFT code, 3 runs (70 to 166 atoms): 27 to 211 s each on 16 vCPUs (AMD EPYC, Intel Xeon)."]}